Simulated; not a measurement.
{"formula": "AgAl5Te8", "space_group": "C2", "property": "Bader charges", "method": {"name": "r²SCAN+rVV10, with Bader's analysis of the density", "program": "our DFT code", "known_error": "In our tests on over 100 crystals, our DFT code's and VASP's mean charges of an element differed by 0.01 e in the median, and by about 0.3 e at most, in perchlorates, where our DFT code's match a calculation with all the electrons."}, "notes": ["Sites are numbered by element in the order of the structure's list, and are given only where an element's atoms differ by 0.05 e or more.", "A Bader charge is not an oxidation state: in a salt it's usually smaller, and in an alloy it also counts how the atoms share the space.", "Our own script averages the atoms' charges, and gives any maximum of the density on a bond between two like atoms of a non-metal or metalloid to those atoms.", "The values leave out spin–orbit coupling.", "The remaining notes are on the crystal's structure and ground state.", "r²SCAN+rVV10 puts Cu's and Ag's filled d levels too high, so such a compound's gap is typically 0.6 to 1.1 eV too narrow, and can close.", "With spin–orbit coupling a gap in r²SCAN+rVV10 is usually too narrow, so it needn't be nearer the real one than the gap without."], "values": {"mean_charges_e": {"Ag": 0.11, "Al": 1.97, "Te": -1.24}, "charges_of_unlike_sites_e": {"Te1": -1.31, "Te2": -1.17, "Te3": -1.33, "Te4": -1.16}, "mean_basin_volumes_Å3": {"Ag": 24.4, "Al": 8.8, "Te": 45.9}}, "structure": {"cell": {"a": 8.554, "b": 11.873, "c": 8.578, "beta": 90.35}, "sites": [["Ag", "2a", 0, 0, 0], ["Al", "2a", 0, 0.4823, 0], ["Al", "2b", 0, 0.0104, 0.5], ["Al", "2b", 0, 0.4946, 0.5], ["Al", "4c", 0.2367, 0.2461, 0.2493], ["Te", "4c", 0.0042, 0.6255, 0.2477], ["Te", "4c", 0.023, 0.1363, 0.7425], ["Te", "4c", 0.2436, 0.8679, 0.4879], ["Te", "4c", 0.2468, 0.3571, 0.989]], "relaxed_in": "r²SCAN+rVV10", "starting_structure": "a guess, made by putting other elements into another crystal's structure, and relaxing or resizing it with learned potentials"}, "ground_state": {"method": "r²SCAN+rVV10", "program": "our DFT code", "energy_above_hull_meV_per_atom": 1, "magnetic_order": "none"}, "run_times": {"this_property": ["Our DFT code, r²SCAN+rVV10 single point with Bader charges (14 atoms, 96 k-points): 32 s on 16 vCPUs (AMD EPYC)."]}}